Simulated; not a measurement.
{"material": "P-43m Cu₃TaSe₄(110) on P-3m1 Rb₂PtC₂(10-10)", "family": "junctions of semiconductors and insulators", "design": {"substrate": "Rb2PtC2", "film": "Cu3TaSe4", "fit": 1}, "method": "One abrupt interface between two stoichiometric slabs in vacuum, at 0 K, with the film strained to the substrate. Indices are on the axes of each space group's standard setting. Each crystal was relaxed beforehand in r²SCAN+rVV10 in VASP. The learned potential PET-MAD ranked its faces and endings, and with D3 chose the arrangement, and but for magnetic metals and some other magnets set the film's thinning and inner displacements and each slab's far face, which DFT holds as they are. r²SCAN+rVV10 in our DFT code (PAW, 480 eV, dipole correction) relaxed up to 6 Å on each side of the interface, and the same atoms of each slab alone, for up to three pairs of endings. The values are those of the pair with the highest work of separation less the cost of its two cuts, which is the potential's less what the bare slabs gain in DFT. That pair's bare film is then compared, by its shape, with a table, made once beforehand, of the substrates that this library's calculations relaxed for the same cut of its face. Here the most like of them lies clearly above the lowest in a cell that tiles this one, of those with no more paired anions. So the film is also started from that lowest slab, strained to fit, and relaxed and run in the same way as the search's. It ends 0.12 J/m² lower, so the work of separation, the film's bare levels and the dipole are that film's. The field that carries the film's band edges to the interface in the joined cell is still fitted with the search's own film. Band edges are those of the unstrained bulk crystals in HSE06, plus any spin–orbit shift, lined up by the atoms' potentials in each slab's middle, and followed to the interface along any field there. The spin–orbit shifts of Rb₂PtC₂ and Cu₃TaSe₄ are from r²SCAN in VASP.", "check_against_measurements": {"summary": "The valence offsets were compared with published measurements on 103 pairs, whatever face was measured, and the conduction offsets on 40, many of them derived from measured gaps. They were 0.91 and 0.93 eV off (root mean square). Half of the valence offsets were within 0.38 eV, but 19 missed by over 1 eV, and the worst by 3.9 eV. Sorted afterwards, those with a face that is said to be made neutral by a partly filled plane, or with a warning of a field, did no better than predicting no change, and those with a gap of over 6 eV were about 1.2 eV off. The work and the dipole are unchecked. About a fifth of the library was added after this comparison: most of its magnets, ordered alloys and semimetals, every crystal of over 24 atoms, and those with Pr, Nd or a noble gas.", "properties": {"valence offset": {"bar": "missed, with a mean error in a change of 0.92 eV, against a bar of 0.35 and 1.76 for predicting no change", "least_change_taken_as_resolved": "0.95 eV"}, "conduction offset": {"bar": "missed, with a mean error in a change of 0.70 eV, against a bar of 0.35 and 1.42 for predicting no change", "least_change_taken_as_resolved": "0.95 eV"}}}, "warnings": ["Nothing tests how far the two crystals would react in time, or whether this interface could be grown. Other faces, endings or oxygen contents can give very different values."], "caution": "Some of these results are doubtful; see the notes after them.", "substrate": {"formula": "Rb2PtC2", "space_group": "P-3m1", "lattice_lengths_A": [5.352, 5.352, 5.191], "face": "(10-10)", "cells_in_the_ending": 1, "outer_planes_before_relaxing": "Rb, PtC₂ at 1.5 Å", "on_the_relaxed_bare_face": "each element's outermost atom lies at a depth of 0.0 Å for Rb, 1.4 Å for C and 1.4 Å for Pt", "hse06_gap_eV": 1.49, "r2scan_rvv10_gap_without_spin_orbit_coupling_eV": 1.19, "spin_orbit_coupling_included": true, "bare_ionisation_energy_eV": 1.97, "bare_electron_affinity_eV": 0.48}, "film": {"formula": "Cu3TaSe4", "space_group": "P-43m", "lattice_lengths_A": [5.619, 5.619, 5.619], "face": "(110)", "cells_in_the_ending": 1, "outer_planes_before_relaxing": "CuSe, CuTaSe₂ at 2.0 Å (the cut goes through a plane of Cu₂Se₂, and leaves it partly filled, with CuSe)", "on_the_relaxed_bare_face": "each element's outermost atom lies at a depth of 0.0 Å for Se, 1.9 Å for Ta and 2.0 Å for Cu", "note": "The lattice lengths are the unstrained crystal's, and the bare levels the strained film's.", "hse06_gap_eV": 2.39, "r2scan_rvv10_gap_without_spin_orbit_coupling_eV": 1.74, "spin_orbit_coupling_included": true, "bare_ionisation_energy_eV": 7.19, "bare_electron_affinity_eV": 4.79}, "fit": "2 cells of Cu₃TaSe₄(110) on 3 of Rb₂PtC₂(10-10), with [001] along [1-210], in 83.3 Å² and 155 atoms; the film is strained by −2.0% and −4.8% in the plane and +2.6% along its normal", "values": {"valence_offset_eV": -1.47, "conduction_offset_eV": -0.56, "work_of_separation_J_per_m2": 0.66, "shortest_distance_across_A": 2.08, "interface_dipole_eV": 3.75, "alignment": "staggered (type II), with the lower conduction edge in Cu₃TaSe₄ and the higher valence edge in Rb₂PtC₂"}, "standard_errors": {}, "definitions": {"valence_offset_eV": "The film's valence edge less the substrate's.", "conduction_offset_eV": "The film's conduction edge less the substrate's.", "work_of_separation_J_per_m2": "The energy to part the interface into two relaxed slabs, with the film still strained.", "shortest_distance_across_A": "The shortest distance between an atom of the substrate and one of the film.", "interface_dipole_eV": "How far joining raises the film's levels against the substrate's, from where a common vacuum level puts them."}, "search": ["the learned potential PET-MAD, with D3's dispersion, relaxed 32 placings, and has a work of separation of 0.66 J/m² for this one, against its own bare slabs", "Rb₂PtC₂ ends, before relaxing and in one cell of its face, in Rb, PtC₂ at 1.5 Å", "Cu₃TaSe₄ ends, before relaxing and in one cell of its face, in CuSe, CuTaSe₂ at 2.0 Å (the cut goes through a plane of Cu₂Se₂, and leaves it partly filled, with CuSe)"], "other_endings": [], "bonding": "shortest distance across 2.08 Å (Cu–C, the film's atom first); contacts within 1.17 times their covalent radii and 0.7 Å of both atoms' shortest: Cu–C 2.4 per nm² at 2.08–2.14 Å, Cu–Pt 2.4 per nm² at 2.51–2.58 Å, Se–Rb 13.2 per nm² at 3.14–3.87 Å, Ta–Rb 1.2 per nm² at 3.99 Å", "structure": {"cell_A": [[0.0, 5.352, 0.0], [-15.572, 0.0, 0.0], [0.0, 0.0, 57.6]], "symbols": "Rb Pt C C Rb Rb Pt C C Rb Rb Pt C C Rb Rb Pt C C Rb Rb Pt C C Rb Rb Pt C C Rb Rb Pt C C Rb Rb Pt C C Rb Rb Pt C C Rb Rb Pt C C Rb Rb Pt C C Rb Rb Pt C C Rb Rb Pt C C Rb Rb Pt C C Rb Rb Pt C C Rb Se Cu Cu Ta Se Se Se Cu Cu Se Cu Ta Se Se Se Cu Cu Se Cu Ta Se Se Se Cu Cu Se Cu Ta Se Se Se Cu Cu Se Cu Ta Se Se Cu Se Se Cu Cu Ta Se Se Se Cu Cu Se Cu Ta Se Se Se Cu Cu Se Cu Ta Se Se Se Cu Cu Se Cu Ta Se Se Se Cu Cu Se Cu Ta Se Se Cu Se", "substrate_atoms": 75, "positions_from_the_learned_potential_A": [[-8.75, 2.68, 7.14], [-10.6, 5.34, 8.54], [-7.37, 5.35, 8.56], [-8.63, 5.35, 8.58], [-6.64, 2.67, 10.14], [-8.97, 0.0, 11.62], [-10.38, 2.68, 13.16], [-7.15, 2.68, 13.16], [-8.42, 2.68, 13.16], [-6.66, 0.0, 14.71], [-8.91, 2.68, 16.25], [-10.38, 0.0, 17.8], [-7.15, 0.0, 17.8], [-8.42, 0.0, 17.8], [-6.66, 2.68, 19.34], [-8.91, 5.35, 20.88], [-10.38, 2.68, 22.43], [-7.15, 2.68, 22.43], [-8.42, 2.68, 22.43], [-6.73, 5.34, 23.94], [-8.88, 2.45, 25.79], [-10.37, 5.02, 27.33], [-7.16, 5.32, 26.96], [-8.4, 5.11, 27.1], [-6.11, 3.18, 28.91], [-3.56, 2.68, 7.14], [-5.41, 5.34, 8.54], [-2.18, 5.35, 8.56], [-3.44, 5.35, 8.58], [-1.45, 2.67, 10.14], [-3.78, 0.0, 11.62], [-5.19, 2.68, 13.16], [-1.96, 2.68, 13.16], [-3.23, 2.68, 13.16], [-1.47, 0.0, 14.71], [-3.72, 2.68, 16.25], [-5.19, 0.0, 17.8], [-1.96, 0.0, 17.8], [-3.23, 0.0, 17.8], [-1.47, 2.68, 19.34], [-3.72, 5.35, 20.88], [-5.19, 2.68, 22.43], [-1.96, 2.68, 22.43], [-3.23, 2.68, 22.43], [-1.43, 0.03, 23.89], [-3.82, 2.91, 25.43], [-5.19, 0.23, 26.93], [-1.95, 0.29, 26.82], [-3.21, 0.31, 26.89], [-1.74, 3.02, 28.32], [-13.94, 2.68, 7.14], [-0.22, 5.34, 8.54], [-12.56, 5.35, 8.56], [-13.82, 5.35, 8.58], [-11.83, 2.67, 10.14], [-14.16, 0.0, 11.62], [0.0, 2.68, 13.16], [-12.34, 2.68, 13.16], [-13.61, 2.68, 13.16], [-11.85, 0.0, 14.71], [-14.1, 2.68, 16.25], [0.0, 0.0, 17.8], [-12.34, 0.0, 17.8], [-13.61, 0.0, 17.8], [-11.85, 2.68, 19.34], [-14.1, 5.35, 20.88], [0.0, 2.68, 22.43], [-12.34, 2.68, 22.43], [-13.61, 2.68, 22.43], [-11.83, 5.34, 24.1], [-14.07, 2.7, 25.54], [-15.54, 0.12, 26.87], [-12.33, 5.13, 27.23], [-13.57, 5.28, 27.06], [-12.49, 2.35, 29.15], [-0.76, 0.83, 50.46], [-2.68, 5.04, 49.95], [-0.64, 2.12, 48.42], [-0.59, 4.8, 48.42], [-2.69, 3.42, 48.29], [-14.18, 3.44, 48.43], [-12.3, 0.82, 46.33], [-14.22, 4.7, 46.37], [-2.54, 4.79, 46.31], [-0.58, 0.81, 46.39], [-12.3, 2.13, 44.31], [-12.3, 4.81, 44.31], [-14.32, 3.43, 44.31], [-2.49, 3.43, 44.31], [-0.63, 0.82, 42.26], [-2.57, 4.76, 42.27], [-14.25, 4.75, 42.27], [-12.31, 0.82, 42.27], [-0.62, 2.13, 40.23], [-0.62, 4.81, 40.23], [-2.64, 3.43, 40.23], [-14.17, 3.43, 40.23], [-12.3, 0.82, 38.19], [-14.25, 4.76, 38.19], [-2.57, 4.75, 38.19], [-0.63, 0.82, 38.19], [-12.3, 2.13, 36.15], [-12.3, 4.81, 36.15], [-14.32, 3.43, 36.15], [-2.49, 3.43, 36.15], [-0.65, 0.76, 34.11], [-2.61, 4.72, 34.09], [-14.23, 4.73, 34.14], [-12.31, 0.82, 34.12], [-0.68, 2.04, 32.07], [-0.54, 4.7, 32.13], [-2.72, 3.43, 32.0], [-14.17, 3.3, 32.18], [-2.56, 5.28, 30.56], [-0.4, 0.68, 30.08], [-8.54, 0.83, 50.46], [-10.47, 5.04, 49.95], [-8.42, 2.12, 48.42], [-8.38, 4.8, 48.42], [-10.47, 3.42, 48.29], [-6.4, 3.44, 48.43], [-4.52, 0.82, 46.33], [-6.43, 4.7, 46.37], [-10.33, 4.79, 46.31], [-8.36, 0.81, 46.39], [-4.51, 2.13, 44.31], [-4.51, 4.81, 44.31], [-6.53, 3.43, 44.31], [-10.28, 3.43, 44.31], [-8.41, 0.82, 42.26], [-10.36, 4.76, 42.27], [-6.47, 4.75, 42.27], [-4.52, 0.82, 42.27], [-8.4, 2.13, 40.23], [-8.41, 4.81, 40.23], [-10.42, 3.43, 40.23], [-6.39, 3.43, 40.23], [-4.52, 0.82, 38.19], [-6.46, 4.76, 38.19], [-10.36, 4.75, 38.19], [-8.41, 0.82, 38.19], [-4.51, 2.13, 36.15], [-4.51, 4.81, 36.15], [-6.53, 3.43, 36.15], [-10.28, 3.43, 36.15], [-8.5, 0.87, 34.11], [-10.39, 4.72, 34.05], [-6.53, 4.85, 34.2], [-4.52, 0.83, 34.12], [-8.44, 2.23, 32.13], [-8.36, 4.92, 32.05], [-10.43, 3.58, 31.81], [-6.4, 3.5, 32.22], [-9.91, 4.76, 29.76], [-8.17, 0.96, 30.09]], "relaxed_positions_A": [[-8.75, 2.68, 7.14], [-10.6, 5.34, 8.54], [-7.37, 5.35, 8.56], [-8.63, 5.35, 8.58], [-6.64, 2.67, 10.14], [-8.97, 0.0, 11.62], [-10.38, 2.68, 13.16], [-7.15, 2.68, 13.16], [-8.42, 2.68, 13.16], [-6.66, 0.0, 14.71], [-8.91, 2.68, 16.25], [-10.38, 0.0, 17.8], [-7.15, 0.0, 17.8], [-8.42, 0.0, 17.8], [-6.66, 2.68, 19.34], [-8.91, 5.35, 20.88], [-10.38, 2.68, 22.43], [-7.15, 2.68, 22.43], [-8.42, 2.68, 22.43], [-6.96, 5.25, 23.97], [-9.02, 2.21, 25.86], [-10.76, 4.86, 27.14], [-7.5, 4.84, 27.14], [-8.77, 4.81, 27.2], [-4.84, 1.71, 29.83], [-3.56, 2.68, 7.14], [-5.41, 5.34, 8.54], [-2.18, 5.35, 8.56], [-3.44, 5.35, 8.58], [-1.45, 2.67, 10.14], [-3.78, 0.0, 11.62], [-5.19, 2.68, 13.16], [-1.96, 2.68, 13.16], [-3.23, 2.68, 13.16], [-1.47, 0.0, 14.71], [-3.72, 2.68, 16.25], [-5.19, 0.0, 17.8], [-1.96, 0.0, 17.8], [-3.23, 0.0, 17.8], [-1.47, 2.68, 19.34], [-3.72, 5.35, 20.88], [-5.19, 2.68, 22.43], [-1.96, 2.68, 22.43], [-3.23, 2.68, 22.43], [-1.63, -0.02, 23.97], [-4.51, 2.46, 25.5], [-5.55, -0.29, 27.16], [-2.34, 0.06, 27.21], [-3.61, -0.05, 27.22], [-2.04, 2.75, 27.74], [-13.94, 2.68, 7.14], [-0.22, 5.34, 8.54], [-12.56, 5.35, 8.56], [-13.82, 5.35, 8.58], [-11.83, 2.67, 10.14], [-14.16, 0.0, 11.62], [0.0, 2.68, 13.16], [-12.34, 2.68, 13.16], [-13.61, 2.68, 13.16], [-11.85, 0.0, 14.71], [-14.1, 2.68, 16.25], [0.0, 0.0, 17.8], [-12.34, 0.0, 17.8], [-13.61, 0.0, 17.8], [-11.85, 2.68, 19.34], [-14.1, 5.35, 20.88], [0.0, 2.68, 22.43], [-12.34, 2.68, 22.43], [-13.61, 2.68, 22.43], [-11.91, 5.3, 23.95], [-14.1, 2.54, 25.55], [-15.9, -0.03, 27.05], [-12.7, 5.02, 27.02], [-13.96, 5.16, 26.97], [-12.01, 2.16, 29.13], [-0.54, 1.65, 49.96], [-2.46, 5.85, 49.45], [-0.42, 2.94, 47.91], [-0.38, 5.61, 47.92], [-2.47, 4.24, 47.79], [-13.96, 4.25, 47.93], [-12.08, 1.64, 45.83], [-14.0, 5.51, 45.86], [-2.32, 5.61, 45.8], [-0.36, 1.63, 45.88], [-12.08, 2.94, 43.8], [-12.08, 5.63, 43.8], [-14.1, 4.25, 43.8], [-2.27, 4.24, 43.8], [-0.41, 1.64, 41.76], [-2.35, 5.57, 41.76], [-14.03, 5.57, 41.76], [-12.09, 1.64, 41.77], [-0.4, 2.94, 39.73], [-0.4, 5.63, 39.72], [-2.42, 4.25, 39.72], [-13.95, 4.24, 39.73], [-12.08, 1.64, 37.68], [-14.03, 5.57, 37.69], [-2.35, 5.57, 37.69], [-0.41, 1.64, 37.69], [-12.08, 2.94, 35.65], [-12.08, 5.63, 35.65], [-14.1, 4.25, 35.65], [-2.27, 4.24, 35.65], [-0.47, 1.61, 33.63], [-2.39, 5.52, 33.52], [-14.06, 5.61, 33.69], [-12.1, 1.65, 33.62], [-0.34, 2.93, 31.61], [-0.26, 5.6, 31.6], [-2.36, 4.3, 31.29], [-13.89, 4.21, 31.75], [-1.69, 5.4, 29.24], [0.16, 1.59, 29.66], [-8.32, 1.65, 49.96], [-10.25, 5.85, 49.45], [-8.2, 2.94, 47.91], [-8.16, 5.61, 47.92], [-10.25, 4.24, 47.79], [-6.18, 4.25, 47.93], [-4.3, 1.64, 45.83], [-6.21, 5.51, 45.86], [-10.11, 5.61, 45.8], [-8.15, 1.63, 45.88], [-4.29, 2.94, 43.8], [-4.29, 5.63, 43.8], [-6.31, 4.25, 43.8], [-10.06, 4.24, 43.8], [-8.19, 1.64, 41.76], [-10.14, 5.57, 41.76], [-6.25, 5.57, 41.76], [-4.3, 1.64, 41.77], [-8.18, 2.94, 39.73], [-8.19, 5.63, 39.72], [-10.2, 4.25, 39.72], [-6.17, 4.24, 39.73], [-4.3, 1.64, 37.68], [-6.24, 5.57, 37.69], [-10.14, 5.57, 37.69], [-8.19, 1.64, 37.69], [-4.29, 2.94, 35.65], [-4.29, 5.63, 35.65], [-6.31, 4.25, 35.65], [-10.06, 4.24, 35.65], [-8.25, 1.72, 33.66], [-10.14, 5.6, 33.6], [-6.31, 5.64, 33.67], [-4.3, 1.64, 33.61], [-8.23, 3.07, 31.64], [-8.19, 5.76, 31.57], [-10.22, 4.4, 31.42], [-6.2, 4.38, 31.63], [-9.32, 5.05, 29.18], [-8.18, 1.8, 29.6]], "largest_force_eV_per_A": 0.026}, "notes_on_the_results": {"warnings": ["In the slab of Cu₃TaSe₄, the elements' potentials have shifted from the bulk's by amounts that differ by 0.29 eV, and their mean places its edges.", "Cu₃TaSe₄'s bare levels, and so the dipole, are those of its partly filled plane, and may be far from a real surface's. So may the line-up, where the crystals hardly bond.", "The joined cell has rearranged, moving an atom of Rb in Rb₂PtC₂ by 2.4 Å, and another search could end elsewhere.", "The crystals have begun to react or mix, and the values include that. These atoms have lost at least half of their shortest bonds to their own crystal, and are bonded to the other: 1 Rb of Rb₂PtC₂ (from C to Se).", "Alone, the slab of Cu₃TaSe₄ has rearranged, moving an atom of Cu by 3.8 Å. Its bare levels are that slab's, and the work is measured against it.", "The joined cell is the search's own, and wasn't started again from the lower bare film, so it may not be the lowest. A lower one would have a higher work, and could have another line-up and dipole.", "The comparison with measurements had each search's own bare slabs and joined cell, so it doesn't test a work that is found this way."]}, "run_times": ["structure search with the learned potential PET-MAD and D3 (155 atoms): 434 s on 16 vCPUs (AMD EPYC).", "r²SCAN+rVV10 potentials and edges of a bulk crystal in our DFT code, 2 runs (5 to 8 atoms): 4 to 5 s each on 16 vCPUs (AMD EPYC).", "HSE06 band edges of a bulk crystal in our DFT code, 2 runs (5 to 8 atoms): 6 to 12 s each on 16 vCPUs (AMD EPYC).", "r²SCAN+rVV10 relaxation of a slab in our DFT code, 4 runs (75 to 155 atoms): 116 to 3,790 s each on 16 vCPUs (Intel Xeon).", "r²SCAN+rVV10 single point of a slab in our DFT code, 3 runs (75 to 155 atoms): 90 to 372 s each on 16 vCPUs (Intel Xeon).", "r²SCAN+rVV10 relaxation of the film that starts from the table's slab in our DFT code (80 atoms): 242 s on 16 vCPUs (Intel Xeon).", "r²SCAN+rVV10 single point of the film that starts from the table's slab in our DFT code (80 atoms): 167 s on 16 vCPUs (Intel Xeon).", "HSE06 band edges of Rb₂PtC₂, at listed points and over the zone, in our DFT code (5 atoms): 13 s on 16 vCPUs (AMD EPYC).", "HSE06 band edges of Cu₃TaSe₄, at listed points and over the zone, in our DFT code (8 atoms): 18 s on 16 vCPUs (AMD EPYC)."]}